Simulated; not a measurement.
{"material": "amorphous Sb₂₃Si₆Se₆₃.₉S₇.₁", "family": "chalcogenide glasses", "design": {"Ge": 0, "As": 0, "Sb": 23, "Si": 6, "Ga": 0, "chalcogens": {"Se": 90, "S": 10}}, "nominal_atomic_percent": {"Sb": 23, "Si": 6, "Se": 63.9, "S": 7.1}, "method": "One small cell of this glass. Two learned potentials were used, both NEPs fitted to r²SCAN-D3. The second is the first, fitted further with 1,739 structures of Sb with S, Se or Te. The second quenched this cell from the melt, at the density of its own larger glasses. The first's quench, which is also among the runs, only gave the glass's own record its density. r²SCAN-D3 in the DFT code relaxed the atoms without spin, with the volume held, and HSE06 was run on the result. A gap lies between a cell's highest filled and lowest empty levels at Γ. The gap without tail states leaves about four orbitals per hundred atoms out of each band. The formation energy is from the elements' crystals, with no correction. The quench is many orders of magnitude faster than any real melt's, and the glass has no hydrogen or pores, so a deposited film may be denser or lighter. This composition may crystallise or unmix when it is really melted. The potentials' structures are approximate, which can leave the gaps a little too narrow, and the second's haven't been compared with measurements. No glass with Sb and without Ge was compared with measurements.", "check_against_measurements": "None of these values has been checked against measurements.", "atoms_in_the_cell": {"S": 6, "Sb": 18, "Se": 51, "Si": 5}, "shows_crystalline_order": false, "formation_energy_ev_per_atom": -0.176, "r2scan_gap_ev": null, "r2scan_gap_without_tail_states_ev": 1.737, "hse06_gap_ev": null, "hse06_gap_without_tail_states_ev": 2.249, "relaxation": {"converged": true, "largest_force_left_ev_per_angstrom": 0.047}, "structure_from_the_learned_potential": {"cubic_cell_side_angstrom": 13.496, "positions_angstrom": {"S": [[0.321, 2.324, 4.637], [12.543, 4.653, 2.431], [10.452, 8.998, 12.142], [1.977, 10.053, 4.976], [1.48, 4.871, 11.494], [4.853, 11.366, 12.549]], "Sb": [[8.846, 1.538, 2.604], [10.248, 11.383, 1.547], [6.961, 8.08, 5.398], [6.341, 3.515, 0.111], [3.577, 7.696, 7.329], [6.905, 12.785, 8.15], [2.573, 3.964, 1.411], [2.798, 0.134, 13.016], [10.167, 13.166, 6.091], [3.384, 6.404, 11.566], [4.035, 9.461, 0.431], [3.185, 1.454, 7.991], [13.072, 6.439, 11.366], [13.006, 0.981, 11.254], [10.122, 11.669, 10.038], [9.483, 5.504, 3.728], [3.193, 11.101, 10.254], [6.304, 12.242, 1.104]], "Se": [[5.702, 6.333, 6.838], [6.475, 7.055, 3.039], [1.915, 10.535, 1.52], [12.144, 11.64, 5.194], [4.745, 10.129, 7.454], [2.765, 12.639, 1.965], [11.311, 12.73, 12.134], [13.152, 5.935, 4.136], [8.171, 8.526, 8.999], [5.144, 5.006, 10.213], [8.67, 11.24, 6.975], [0.77, 8.561, 10.306], [5.732, 13.018, 4.913], [4.2, 0.007, 9.899], [2.972, 8.099, 4.828], [6.237, 8.732, 10.325], [1.643, 4.705, 7.125], [10.332, 3.366, 5.066], [12.965, 5.23, 7.903], [11.067, 0.062, 8.542], [4.473, 2.149, 1.364], [8.052, 1.647, 7.78], [8.289, 11.074, 13.407], [8.548, 12.459, 3.282], [0.166, 8.341, 8.042], [6.233, 2.712, 6.754], [11.419, 1.328, 2.118], [3.096, 4.613, 3.899], [11.505, 3.113, 11.861], [13.346, 7.606, 0.214], [7.792, 12.674, 10.583], [0.833, 0.37, 7.976], [9.897, 5.948, 0.037], [4.15, 5.888, 0.531], [11.48, 9.162, 7.907], [5.273, 2.919, 11.265], [3.492, 13.282, 5.709], [5.644, 10.038, 2.349], [0.612, 1.456, 0.076], [9.128, 6.502, 9.834], [6.144, 1.833, 4.564], [12.12, 3.042, 8.243], [11.354, 9.492, 5.55], [1.26, 11.843, 11.822], [1.281, 11.53, 8.069], [10.46, 3.508, 9.827], [8.03, 1.454, 0.103], [9.16, 6.804, 5.92], [6.895, 7.858, 12.409], [10.488, 8.858, 2.358], [6.997, 4.748, 3.414]], "Si": [[9.085, 7.362, 11.935], [2.979, 11.165, 6.497], [11.099, 7.898, 0.378], [12.037, 2.927, 3.613], [1.073, 4.311, 4.92]]}}, "structure_relaxed_by_dft": {"cubic_cell_side_angstrom": 13.496, "positions_angstrom": {"S": [[0.302, 2.425, 4.562], [12.492, 4.605, 2.3], [10.604, 8.715, 11.952], [1.73, 9.926, 5.126], [1.589, 4.752, 11.308], [4.774, 11.32, 12.662]], "Sb": [[8.739, 1.456, 2.784], [10.467, 11.256, 1.009], [6.98, 8.13, 5.325], [6.209, 3.424, 0.238], [3.536, 7.635, 7.256], [7.057, 12.922, 7.71], [2.547, 3.871, 1.719], [2.839, 0.123, 13.173], [10.36, 13.057, 5.9], [3.402, 6.316, 11.692], [4.157, 9.422, 0.601], [3.305, 1.169, 7.657], [13.077, 6.176, 11.264], [13.056, 1.201, 11.347], [10.114, 11.868, 10.033], [9.492, 5.587, 3.745], [2.986, 11.181, 10.284], [6.629, 12.139, 1.074]], "Se": [[5.688, 6.371, 6.751], [6.723, 7.153, 2.903], [1.915, 10.369, 1.524], [12.304, 11.523, 5.016], [4.564, 10.082, 7.466], [2.641, 12.503, 2.067], [10.865, 13.42, 12.035], [13.076, 5.968, 3.98], [8.072, 8.65, 9.249], [5.238, 4.895, 10.514], [8.787, 11.2, 6.685], [0.727, 8.493, 10.463], [6.744, 0.217, 4.531], [4.231, 13.411, 9.737], [2.96, 8.107, 4.766], [6.047, 8.406, 10.394], [1.284, 4.743, 7.225], [10.335, 3.45, 5.027], [12.638, 5.459, 7.895], [10.999, 0.178, 8.382], [4.484, 2.107, 1.732], [8.334, 1.72, 7.632], [8.362, 10.86, 13.088], [8.844, 12.213, 2.84], [0.493, 8.48, 8.151], [6.305, 2.802, 7.201], [11.388, 1.213, 2.216], [3.145, 4.665, 4.207], [11.819, 3.443, 12.133], [13.385, 7.228, 0.182], [7.595, 12.388, 10.193], [0.865, 0.456, 7.998], [9.763, 5.868, 0.019], [3.925, 5.84, 0.727], [11.689, 9.292, 7.915], [5.027, 2.769, 11.484], [3.522, 13.074, 5.603], [5.686, 10.161, 2.537], [0.688, 1.629, 0.134], [9.018, 6.477, 9.623], [5.712, 2.252, 4.892], [11.585, 3.325, 8.381], [11.528, 9.38, 5.615], [1.157, 12.067, 11.887], [1.143, 11.619, 8.186], [10.332, 3.606, 10.316], [7.973, 1.495, 0.216], [9.12, 6.826, 5.986], [6.946, 7.678, 12.495], [10.644, 8.814, 2.173], [7.032, 4.831, 3.441]], "Si": [[9.073, 7.196, 11.802], [2.805, 11.154, 6.505], [11.169, 7.707, 0.286], [11.969, 2.922, 3.531], [1.02, 4.412, 4.944]]}}, "notes_on_the_results": {"why_null": "Values of r2scan_gap_ev and hse06_gap_ev that aren't known to be sound are left out."}, "run_times": ["the first learned potential's quench at 0.5 K/ps in LAMMPS, 4 melts to a run, 4 runs (399 to 401 atoms): 5,078 to 8,883 s each on 4 vCPUs (AMD EPYC, Intel Xeon).", "the second learned potential's quench at 0.5 K/ps in LAMMPS, 16 melts to a run: 7,215 s on 16 vCPUs (AMD EPYC).", "the second learned potential's quench of small cells in LAMMPS, 6 cells to a run: 120 s on 8 vCPUs (AMD EPYC).", "r²SCAN-D3 relaxation of the atoms in the DFT code, 6 cells to a run: 790 s on 16 vCPUs (Intel Xeon).", "HSE06 single point, 6 cells to a run: 418 s on 16 vCPUs (Intel Xeon).", "r²SCAN-D3 single point, 6 cells to a run: 90 s on 16 vCPUs (Intel Xeon)."]}